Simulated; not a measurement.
{"property": "nucleation of a metal on a surface: a small cluster, flat against heaped", "metal": "Ir", "atoms": 4, "substrate": "β-Si₃N₄(10-10) with 4.5 NH₂ and 4.5 NH per nm²", "series": ["Ir clusters on β-Si₃N₄(10-10) with 4.5 NH₂ and 4.5 NH per nm², by the number of atoms", "Clusters of 4 atoms on β-Si₃N₄(10-10) with 4.5 NH₂ and 4.5 NH per nm², by the metal", "Clusters of 4 Ir atoms, by the substrate"], "slab": "The slab was cut from the bulk crystal, with six planes of Si. Its lowest layers are held at the bulk's places, and their cut bonds are capped with H. Its top was annealed with the learned potential PET-MAD-S 1.6, and r²SCAN+rVV10 then chose among several forms. Its cell has 120 atoms.", "method": "Plane-wave PAW DFT, with a dipole correction, a 2×2 k-mesh and 0.03 eV of Gaussian smearing, from which the energies are extrapolated to none. r²SCAN+rVV10 (cutoff 570 eV) chose the structures. PBEsol (510 eV) and rev-vdW-DF2 (510 eV) relaxed those again wherever they give a value, with no wider search. All are on r²SCAN+rVV10's lattice. HSE06+D3(BJ) (510 eV) gives single points on r²SCAN+rVV10's structures. In the DFT code each final energy had a search for lower electronic states with collinear spins, which doesn't try every magnetic order. There is no spin–orbit, zero-point or thermal term, and no vibrations were calculated. The free atom is in each method's lowest state, which needn't be the real atom's.", "search": "The learned potentials PET-MAD-S v1.6.0 and PET-OMat-S v1.0.0 (with D3) and a third one relaxed 562 random, grown and altered starts, some of them as deep as the lone adatom, and any that split or came within 4.3 Å of its periodic image was dropped. r²SCAN+rVV10 at 450 eV on a 1×1 k-mesh shifted off Γ began to relax 30 of their low structures, and went on with 6, of which 3 had the full settings. A potential also chose some of the relaxations' steps, but every structure here ends on DFT's own forces (at most 0.06 eV/Å, or 0.08 in the other relaxed methods).", "definitions": "A cluster is heaped if an atom sits on top of others, or stands over 1.2 Å above one and clearly further from the slab, so an upright one counts. Any other is called flat, and can be tilted, puckered or even three-dimensional. Either may be a saddle. One under which a bond of the slab has parted counts apart, as reacted. Reactions, alloying and defects weren't searched for. But for their difference, the energies are of the lower of flat and heaped, and a positive binding is a gain.", "known_errors": "This method missed our own marks against measurements. In r²SCAN+rVV10, dimers' binding on metals had a median error of 47% (0.09 eV; always guessing the measured median gives 34%), too strong in 6 of 14, with the right sign in 10 of 11 changes over 0.1 eV. Lone atoms' binding, nearly all on metals, had a median error of 26% (0.53 eV; always guessing the measured median gives 15%), too strong in 21 of 26, with the right sign in 48 of 62 changes over 0.1 eV. Whether the flat cluster of six is the lower gave the observed wetting in 50 of 59 pairs, and wrongly said 'wets' in 9 and 'does not wet' in 0, while guessing that metals alone are wetted gets 50. No nitride, silica or passivated face was among these. A search of twice the effort from another seed, on 25 random pairs of this sort, ended over 0.1 eV lower for 8 of 129 structures and as much higher for 1 (by at most 1.2 eV, or 11% of that one's binding against free atoms). It found 6 forms that the first hadn't, and missed 3. With a denser mesh (and a metal one layer thicker) or a wider sheet, the binding per atom of 12 clusters of four against free atoms moved by at most 0.09 eV (2%). Heaped less flat moved by at most 0.11 eV (10% of its mean size), but for one case whose new search missed the lowest heap, by 2.0 eV.", "doubts": ["Some of these results are doubtful; see the notes after them."], "energies_eV": {"heaped less flat, for the whole cluster (positive if flat is lower)": {"r²SCAN+rVV10": 0.04, "PBEsol": -0.91, "rev-vdW-DF2": -0.39, "HSE06+D3(BJ)": -0.45}, "binding per atom, against lone adatoms": {"r²SCAN+rVV10": 1.96, "PBEsol": 1.9, "rev-vdW-DF2": 2.06, "HSE06+D3(BJ)": 1.68}, "binding of the last atom, against a lone adatom": {"r²SCAN+rVV10": 2.86, "PBEsol": 3.31}, "energy per atom over the bulk metal": {"r²SCAN+rVV10": 3.13, "PBEsol": 3.03, "rev-vdW-DF2": 2.94}, "binding per atom, against free atoms": {"r²SCAN+rVV10": 4.45, "PBEsol": 5.35, "rev-vdW-DF2": 4.77, "HSE06+D3(BJ)": 4.18}, "binding against two clusters, of 2 and 2 atoms": {"r²SCAN+rVV10": 3.93, "PBEsol": 4.77, "rev-vdW-DF2": 3.92, "HSE06+D3(BJ)": 3.85}}, "agreement_on_the_sign": {"heaped less flat, for the whole cluster (positive if flat is lower)": "too close to tell, as a value is within 0.05 eV of zero", "binding per atom, against lone adatoms": "all 4 methods agree"}, "reacted_over_the_lowest_intact_in_r²SCAN+rVV10_eV": -0.12, "structures_in_r²SCAN+rVV10": {"surface_cell_ang": [[11.56, 0.0], [-1.57, 11.45]], "flat": {"shape": "three-dimensional", "raised_atoms": 0, "distances_between_neighbours_ang": [2.41, 2.41, 2.41, 2.41, 2.53], "each_atom's_nearest_in_the_slab_ang": ["H 2.83, H 2.85", "N 2.23, N 2.24, H 2.41", "H 2.83, H 2.84", "N 2.21, N 2.22"], "heights_over_the_clean_slab's_highest_atom_but_H_ang": [1.24, 0.5, 1.23, 0.47], "largest_move_of_a_slab_atom_but_H_ang": 0.44, "bader_charge_e": -0.39, "atoms'_Hirshfeld_moments_muB": [1.4, 0.6, 1.4, 0.5], "moment_of_the_cell_muB": 4.0, "highest_filled_and_lowest_empty_level_on_the_mesh_from_the_vacuum_eV": [-3.32, -2.73], "binding_within_the_cluster_lifted_off_and_frozen_eV": 12.43, "binding_of_that_frozen_cluster_to_the_slab_eV": 5.36, "distance_to_its_periodic_image_ang": 9.4, "atoms_from_its_middle_ang": ["Ir 0.95 -0.83 0.38", "Ir -1.26 -1.44 -0.36", "Ir -0.95 0.83 0.37", "Ir 1.26 1.44 -0.39"], "nearest_slab_atoms_ang": ["N 1.32 3.60 -0.85", "N 3.39 1.78 -0.86", "N -3.39 -1.85 -0.87", "N -1.34 -3.62 -0.87", "H -0.19 -0.24 -2.15", "H 3.87 0.95 -0.51", "H 0.44 3.98 -0.51", "H -0.51 -4.07 -0.49", "H 2.05 4.06 -0.32", "H 3.76 2.56 -0.32", "H -3.70 -2.70 -0.42", "H -3.99 -1.12 -0.49", "H -2.13 -4.06 -0.40", "H -2.02 1.46 -2.18", "H 1.76 -1.84 -2.16", "N -1.94 -2.23 -3.20", "Si -3.51 -1.83 -2.65", "Si -1.33 -3.73 -2.65", "Si 1.45 3.86 -2.60", "Si 3.64 1.95 -2.61", "N 2.63 0.79 -3.34", "N -0.10 -0.10 -3.16", "N 0.41 2.72 -3.34", "Si 0.95 1.10 -3.73"]}, "heaped": {"shape": "three-dimensional", "raised_atoms": 1, "distances_between_neighbours_ang": [2.42, 2.48, 2.48, 2.49, 2.51, 2.59], "each_atom's_nearest_in_the_slab_ang": ["N 2.24, N 2.27, N 2.29", "N 2.15, N 2.17, Si 2.27", "H 3.78", "N 2.12"], "heights_over_the_clean_slab's_highest_atom_but_H_ang": [-0.86, 0.48, 1.54, 0.64], "largest_move_of_a_slab_atom_but_H_ang": 1.5, "bader_charge_e": -0.56, "atoms'_Hirshfeld_moments_muB": [0.0, -0.2, 0.2, 0.0], "moment_of_the_cell_muB": 0.0, "highest_filled_and_lowest_empty_level_on_the_mesh_from_the_vacuum_eV": [-3.09, -2.24], "binding_within_the_cluster_lifted_off_and_frozen_eV": 11.87, "binding_of_that_frozen_cluster_to_the_slab_eV": 5.88, "distance_to_its_periodic_image_ang": 9.3, "atoms_from_its_middle_ang": ["Ir -0.59 -0.54 -1.31", "Ir 0.13 1.56 0.03", "Ir -0.93 -0.45 1.09", "Ir 1.39 -0.57 0.19"], "nearest_slab_atoms_ang": ["N 3.43 -0.40 -0.37", "N 1.86 2.80 -0.31", "N -0.96 3.39 -0.40", "N -0.17 -2.25 -2.69", "N 0.36 0.59 -3.04", "Si 1.34 1.79 -1.88", "N -2.40 -0.31 -2.69", "H 0.36 -2.82 -2.04", "Si 0.90 -1.01 -3.37", "H 2.54 2.51 0.38", "H -3.02 0.12 -2.01", "Si -1.32 0.92 -3.36", "H 3.81 0.42 0.08", "H -0.52 4.16 0.10", "H 4.05 -1.18 -0.11", "H 1.72 3.80 -0.27", "H -1.93 3.42 -0.10", "Si -0.85 3.60 -2.17", "Si 3.49 -0.20 -2.14", "N 0.75 3.29 -2.66"]}, "reacted": {"shape": "three-dimensional", "distances_between_neighbours_ang": [2.43, 2.44, 2.45, 2.49, 2.54, 2.55], "each_atom's_nearest_in_the_slab_ang": ["H 1.72, N 2.24", "N 2.03, N 2.33", "H 1.79, N 2.23", "H 2.99, H 3.10"], "heights_over_the_clean_slab's_highest_atom_but_H_ang": [0.66, -0.61, 0.45, 1.91], "slab_bonds_parted": {"H–N": 1}, "largest_move_of_a_slab_atom_but_H_ang": 0.6, "bader_charge_e": 0.28, "atoms'_Hirshfeld_moments_muB": [-0.1, 0.0, 0.1, -0.1], "moment_of_the_cell_muB": 0.0, "highest_filled_and_lowest_empty_level_on_the_mesh_from_the_vacuum_eV": [-3.61, -3.04], "distance_to_its_periodic_image_ang": 9.4, "atoms_from_its_middle_ang": ["Ir -1.42 -0.52 0.06", "Ir 0.67 -0.66 -1.21", "Ir 0.09 1.52 -0.15", "Ir 0.66 -0.34 1.31"], "nearest_slab_atoms_ang": ["H -1.66 1.18 -0.06", "N -0.11 -0.07 -2.99", "N 1.11 3.46 -0.57", "N -3.30 -1.58 -0.55", "N 1.95 -1.89 -2.72", "H -3.05 -2.50 -0.19", "H 2.00 3.38 -0.08", "H 2.76 1.18 -0.17", "H 0.53 4.19 -0.14", "H 2.54 -2.48 -2.13", "H -2.04 1.45 -1.98", "H -4.16 -1.25 -0.12", "H -1.01 -3.33 -0.04", "Si 0.86 1.18 -3.52", "N 2.52 0.88 -3.05", "N 0.31 2.77 -3.09", "Si -1.07 -1.09 -3.87", "Si 3.05 -0.70 -3.48", "N -1.67 -3.84 -0.62"]}}, "states_in_HSE06+D3(BJ)": {"flat": {"moment_of_the_cell_muB": 4.0, "highest_filled_and_lowest_empty_level_on_the_mesh_from_the_vacuum_eV": [-3.61, -2.17]}, "heaped": {"moment_of_the_cell_muB": 0.0, "highest_filled_and_lowest_empty_level_on_the_mesh_from_the_vacuum_eV": [-3.47, -1.84]}, "clean slab": {"band_edges_from_the_vacuum_on_a_2x2_mesh_through_Gamma_eV": [-5.44, -0.76]}, "D3's_part_of_heaped_less_flat_which_can_jump_with_coordination_eV": -0.14}, "lone_adatom": {"binding_against_the_free_atom_eV": {"r²SCAN+rVV10": 2.49, "PBEsol": 3.45, "rev-vdW-DF2": 2.71, "HSE06+D3(BJ)": 2.5}, "in_r²SCAN+rVV10": {"each_atom's_nearest_in_the_slab_ang": ["N 2.12, N 2.14, H 2.20, N 2.31"], "heights_over_the_clean_slab's_highest_atom_but_H_ang": [-0.79], "largest_move_of_a_slab_atom_but_H_ang": 0.52, "bader_charge_e": -0.24, "atoms'_Hirshfeld_moments_muB": [0.8], "moment_of_the_cell_muB": 1.0, "highest_filled_and_lowest_empty_level_on_the_mesh_from_the_vacuum_eV": [-3.55, -1.52]}}, "free_atom's_unpaired_electrons": {"r²SCAN+rVV10": 3.0, "PBEsol": 3.0, "rev-vdW-DF2": 3.0, "HSE06+D3(BJ)": 3.0}, "bulk_metal_cohesive_energy_eV": {"r²SCAN+rVV10": 7.58, "PBEsol": 8.38, "rev-vdW-DF2": 7.71}, "clean_slab_in_r²SCAN+rVV10": {"band_edges_from_the_vacuum_on_a_2x2_mesh_through_Gamma_eV": [-4.8, -0.71]}, "other_runs": "Those of the lone adatom, the clean slab and the other references are in this pair's record of two atoms, and each smaller cluster's in its own.", "notes_on_the_results": {"doubts": ["The lone adatom lies 0.8 Å below the slab's highest atom but H, and so in the surface or a hollow of it.", "Under the flat cluster of 3, a slab atom over 4.5 Å away moved by 1.1 Å, so its energy may include a change of the surface itself.", "Under the heaped cluster of 3, a slab atom over 4.5 Å away moved by 1.3 Å, so its energy may include a change of the surface itself.", "Under the heaped cluster, a slab atom over 4.5 Å away moved by 1.1 Å, so its energy may include a change of the surface itself.", "An atom of the heaped cluster lies 0.9 Å below the slab's highest atom but H, and so in the surface or a hollow of it.", "The flat cluster rests on top of the surface's caps, 1.3 Å higher than the foot of the heaped one, which reaches between them, so heaped less flat isn't a preference of shape. Starts at the lone adatom's depth left no lower intact flat one, though a flat one between them may have been missed.", "With 1, 2, 3 and 4 Ir a reacted structure lies lower in r²SCAN+rVV10, so the intact ones that the energies use are only metastable."]}, "run_times": ["relaxations with a learned potential, and not DFT, 5 runs (124 atoms): 2 to 39 s each on one shared H100.", "search for a cluster's structures on the learned potential PET-MAD-S v1.6.0 (124 atoms): 1,417 s on 8 vCPUs (AMD EPYC).", "search for a cluster's structures on the learned potential PET-OMat-S v1.0.0 (124 atoms): 613 s on 8 vCPUs (Intel Xeon).", "r²SCAN+rVV10 points of a first look at a cluster, in the DFT code, 13 runs (124 atoms): 105 to 352 s each on 8 vCPUs (AMD EPYC, Intel Xeon).", "r²SCAN+rVV10 points of a first look at a cluster (first steps chosen on PET-MAD-S v1.6.0, corrected to them), in the DFT code, 10 runs (124 atoms): 134 to 547 s each on 8 vCPUs (AMD EPYC, Intel Xeon).", "r²SCAN+rVV10 points of a first look at a cluster (first steps chosen on PET-OMat-S v1.0.0, corrected to them), in the DFT code, 7 runs (124 atoms): 184 to 358 s each on 8 vCPUs (AMD EPYC, Intel Xeon).", "r²SCAN+rVV10 points that relax a cluster, in the DFT code, 4 runs (124 atoms): 46 to 384 s each on 8 vCPUs (AMD EPYC, Intel Xeon).", "r²SCAN+rVV10 points that relax a cluster (first steps chosen on PET-MAD-S v1.6.0, corrected to them), in the DFT code, 2 runs (124 atoms): 111 to 313 s each on 8 vCPUs (AMD EPYC, Intel Xeon).", "r²SCAN+rVV10 points that relax a cluster, with the search for lower states, in the DFT code, 2 runs (124 atoms): 567 to 1,352 s each on 16 vCPUs (AMD EPYC).", "r²SCAN+rVV10 points that relax a cluster, with the search for lower states (first steps chosen on PET-MAD-S v1.6.0, corrected to them), in the DFT code (124 atoms): 558 s on 16 vCPUs (AMD EPYC).", "search for a cluster's structures at the lone adatom's depth, on the learned potential PET-MAD-S v1.6.0 (124 atoms): 340 s on 16 vCPUs (AMD EPYC).", "search for a cluster's structures at the lone adatom's depth, on the learned potential PET-OMat-S v1.0.0 (124 atoms): 184 s on 16 vCPUs (Intel Xeon).", "PBEsol points that relax a cluster, with the search for lower states, in the DFT code (124 atoms): 1,432 s on 16 vCPUs (Intel Xeon).", "rev-vdW-DF2 points that relax a cluster, with the search for lower states, in the DFT code (124 atoms): 574 s on 16 vCPUs (AMD EPYC).", "HSE06+D3(BJ) single point of a cluster on its slab, with the search for lower states, in the DFT code, 2 runs (124 atoms): 2,450 to 6,777 s each on 32 vCPUs (Intel Xeon).", "r²SCAN+rVV10 single points of a cluster lifted off its slab, with the search for lower states, in the DFT code, 2 runs (4 atoms): 340 to 475 s each on 8 vCPUs (AMD EPYC).", "PBEsol points that relax a cluster, with the search for lower states (first steps chosen on PET-MAD-S v1.6.0, corrected to them), in the DFT code (124 atoms): 599 s on 16 vCPUs (AMD EPYC).", "rev-vdW-DF2 points that relax a cluster, with the search for lower states (first steps chosen on PET-MAD-S v1.6.0, corrected to them), in the DFT code (124 atoms): 273 s on 16 vCPUs (AMD EPYC)."]}